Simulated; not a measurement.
{"film": "amorphous In–Ga–Zn oxide (In:Ga:Zn = 1:3:2)", "defect": "an added N₂ molecule", "series": "N₂ molecules in amorphous In–Ga–Zn oxide (In:Ga:Zn = 1:3:2), from site to site", "method": "Plane-wave PAW DFT in our DFT code, at the one k-point (¼, ¼, ¼) and at the film's own fixed lattice. r²SCAN found the structures, with the middle of a smooth cutoff at 330 eV in the searches and then at 540 eV. HSE06, DD-PBE0 and HISS are single points at those structures, at 510 eV. DD-PBE0 has 1/ε∞ = 0.294 of exact exchange, by the film's calculated ε∞, and HISS is a double range-separated hybrid. An even number of electrons was relaxed without spin, and then tested for a lower magnetic state in r²SCAN, but not in the hybrids. \"HSE06, relaxed\" is no single point, but has each structure converged again in HSE06. At each charge DFT relaxed starting structures about the site. Where a first round of those gave a form of the wanted sort, with an even number of electrons, a learned potential proposed more. The lowest form of that sort was taken, which needn't be the lowest in the cell. Where hops were searched, it then settled, step by step, into any lower minimum that it reaches with its charge kept, either over less than 0.2 eV or, if that minimum is no hop away, by a way no higher than its lowest hop. The film wasn't annealed about it. Only whole, neutral N₂ was searched. The first starts lay within about 3.5 Å of the chosen O, and were followed wherever they relaxed to. No dispersion correction was added, which would lower a molecule's energy in the film. Its turning and rattling are treated as harmonic vibrations, which is crude in a wide void. A formation energy counts from the free molecule at rest. The edges are from a 2×2×2 mesh through Γ. Electrons that spread over more than a quarter of the atoms are the band's, and give no value. Atoms' charges and spins, lengths and harmonic wavenumbers are r²SCAN's, the last with all but the defect's own atoms held. A free energy adds the ideal gases, those atoms' modes and an O₂'s spin states, less the chosen O's three modes for each O of the film that those atoms include or replace, and no other change in the film's vibrations or edges. To see whether the glass itself had relaxed, each of r²SCAN's forms was undone and relaxed, which can miss a gain. A form one hop away wasn't, and may include one. It's the end of a hop that was recorded, and others may end lower. In, Ga and Zn count as bonded to O, F or N within 2.65, 2.35 and 2.5 Å, and to Cl within 0.35 more. Two anions are bonded within 2.1 Å, or 2.3 with Cl. A metal's count of O leaves out an added O₂. Its bond to O is broken or made if it passes that length by 0.15 Å on both sides. Coordinates are in Å from the middle of the defect's anions, or from the O that has most of a lone hole, as are a form's distances to the chosen site and to other forms. The film's change leaves out any atom that is added or taken out, with its bonds.", "film's_making": "The film is modelled by 8 cubic, periodic and stoichiometric cells of 168 atoms, with no surface and no hydrogen of their own. A learned potential cooled each from a melt, at 10 K/ps from 1,900 to 700 K, at no pressure. r²SCAN relaxed the cells to zero pressure, though a cube keeps a shear stress of about 1 GPa, and aged them: it put a vacancy (neutral, and +2) or a proton at each O, or a hydride beside each metal atom, relaxed, undid that and relaxed again, and kept any form that was over 0.04 eV lower with no O–O or metal–metal bond. A wider search can still find lower ones. A sputtered or ALD film isn't made so, and its structure may differ.", "known_errors": "At 30 sites of ten such defects in three compositions, r²SCAN's search was repeated with up to twice the starts and other random shakes. Of their 55 forms, 51 kept their energy within 0.05 eV. The other four differed by 0.3 to 0.5 eV (20 to 35% of r²SCAN's mean gap), two each way, so a search can miss a lower form. In cells four times as large, relaxed again in r²SCAN at the lower cutoff and with no new search, 55 formation energies moved by 0.13 eV, and 39 levels by 0.12 (root mean squares; both about 9% of that gap). Those of charged added O, of two holes and of two trapped electrons moved by up to 0.5. At the same structures, 16 r²SCAN levels differed in VASP by 0.04 eV, and 47 formation energies by 0.08 (root mean squares; 3 and 6% of that gap).", "lab_check": "No energy or level of this defect in an amorphous film was compared with a measurement, so those and their trends with composition are unchecked.", "cell": {"atoms": "In12 Ga36 Zn24 O96", "side_Å": 12.84, "film's_density_g/cm³": 5.48}, "site": "cell 8, site 149, an O that was chosen beside its cell's widest void", "cell's_gap_eV": {"r²SCAN": 1.59, "HSE06": 2.72, "DD-PBE0": 3.86, "HISS": 3.68, "HSE06, relaxed": 2.79}, "charges": [{"charge": "0", "starting_structures": "27", "it_is": "an N₂ molecule", "bonds": ["N–N at 1.095 Å"], "its_anions": [{"atom": "N", "its_metals_(and_how_many_O_each_has)": "none", "Bader_charge_e": -0.07}, {"atom": "N", "its_metals_(and_how_many_O_each_has)": "none", "Bader_charge_e": -0.03}], "from_the_chosen_site_Å": 2.37, "film's_change": {"furthest_move": "O by 0.41 Å", "bonds_made": "1 Zn–O"}, "atoms_within_3.5_Å_xyz": "N 0.14 0.50 0.17; N -0.14 -0.50 -0.17; O 2.65 0.06 0.63; O -2.64 0.66 -0.38; Ga -1.72 0.77 -2.01; O 0.30 -1.63 2.21; O -0.47 2.10 -1.76; Ga 1.79 -0.52 2.17; O -0.83 -0.58 -2.87; O 2.04 -1.86 -1.53; Zn -1.29 -0.70 2.83; Zn 2.69 1.86 0.04; O 1.00 0.99 2.98; Ga -0.75 -2.92 1.37; O -2.31 -1.85 1.61; Zn 1.06 -1.15 -3.05", "its_own_atoms'_wavenumbers_cm⁻¹": [2374, 296, 261, 169, 153, 101], "formation_energy_eV": {"r²SCAN": 1.15, "HSE06": 1.53, "DD-PBE0": 1.5, "HISS": 1.45, "HSE06, relaxed": 1.53}, "to_add_for_a_free_energy_eV": {"against": "1 bar of N₂", "100 °C": 0.6}}], "note_on_the_runs": "A run of rough relaxations has up to four, with the time of all and the steps of the longest.", "run_times": ["rough r²SCAN relaxations of a search, in our DFT code, 8 runs (168 to 170 atoms): 92 to 1,982 s each on 4 vCPUs (AMD EPYC, Intel Xeon).", "relaxations with a learned potential, and not DFT (170 atoms): 5 s on one shared H100.", "r²SCAN relaxation and single point, in our DFT code, 2 runs (168 to 170 atoms): 279 to 303 s each on 8 vCPUs (AMD EPYC, Intel Xeon).", "single points in HSE06, DD-PBE0, HISS, with the search for lower states, in our DFT code (170 atoms): 41 s on one H100.", "HSE06 relaxation and single point, in our DFT code (170 atoms): 24 s on one H100.", "r²SCAN force constants by finite differences, in our DFT code, 2 runs (168 to 170 atoms): 357 to 1,176 s each on 8 vCPUs (Intel Xeon).", "the molecule N₂ in each method, with its modes, in our DFT code (2 atoms): 301 s on 8 vCPUs (Intel Xeon).", "rough r²SCAN relaxations of a search, in our DFT code (168 atoms): 57 s on 8 vCPUs (Intel Xeon).", "single points in HSE06, DD-PBE0, HISS, with the search for lower states, in our DFT code (168 atoms): 42 s on one H200.", "HSE06 relaxation and single point, in our DFT code (168 atoms): 28 s on one H200.", "single points in r²SCAN, HSE06, DD-PBE0, HISS, with the search for lower states, in our DFT code (168 atoms): 141 s on one H200.", "single points in HSE06, with the search for lower states, in our DFT code (168 atoms): 35 s on one H200."]}